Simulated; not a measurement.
{"film": "amorphous In–Ga–Zn oxide (In:Ga:Zn = 3:1:1)", "defect": "one H in an oxygen vacancy", "series": "Single H atoms in oxygen vacancies in amorphous In–Ga–Zn oxide (In:Ga:Zn = 3:1:1), from site to site", "method": "Plane-wave PAW DFT in our DFT code, at the one k-point (¼, ¼, ¼) and at the film's own fixed lattice. r²SCAN found the structures, with the middle of a smooth cutoff at 330 eV in the searches and then at 540 eV. HSE06, DD-PBE0 and HISS are single points at those structures, at 510 eV. DD-PBE0 has 1/ε∞ = 0.26 of exact exchange, by the film's calculated ε∞, and HISS is a double range-separated hybrid. An even number of electrons was relaxed without spin, and then tested for a lower magnetic state in r²SCAN, but in the hybrids only at saddles with a narrow gap. \"HSE06, relaxed\" is no single point, but has each structure converged again in HSE06. At each charge DFT relaxed starting structures about the site, and for a full shell that stayed there a learned potential proposed more. The lowest form at the site was taken, which needn't be the lowest in the cell. Where hops were searched, it then settled, step by step, into any lower minimum that it reaches with its electrons kept, either over less than 0.2 eV or, if that minimum is no hop away, by a way no higher than its lowest hop. Values are for the settled form unless they say otherwise. Only forms with the H on metal were searched, and a hydroxyl beside trapped electrons may lie lower. Further electrons count as the defect's if a metal within 4.2 Å of the H has a good share of them, so their trap may be a new bond beside it. Some starts at −1 moved metals or an O by 1 to 3 Å to make room for one, and how fast such a form arises is unknown. The learned potential followed up only the first round of those starts, and only where that gave a new or lower form. A hop moves an O or H by over 1.5 Å to another site, or changes what an H is bonded to. It keeps any trapped electrons at every minimum and saddle on its way, and in r²SCAN has a barrier back of at least 0.15 eV. Its barrier is r²SCAN's highest saddle over the start, with no zero-point energy or correction for images. Where it has several, those within 0.1 eV of that one were tested too, and some lower ones, as where its prefactor is large. Its rate adds the waiting time over any of them that lengthens the wait by a quarter or more in some method. An untested one may still be the slowest. A rate is along that one way, and counts no time in any minimum but the start. A hop's end may fall further. A single hop may be undone, so these aren't the activation energies of diffusion. Climbing-image nudged elastic bands (NEBs) ran towards the likeliest neighbouring minima. A saddle was sought at each hump, and any that converged was relaxed down both sides, until saddles, or NEBs with no hump, joined the two ends, or a few rounds had run. The lowest hops found are given, with each sort of end in turn. Rates are from harmonic transition-state theory with quantum modes and no thermal expansion, times Skodje and Truhlar's tunnelling factor for a parabolic barrier. A prefactor is one saddle's rate divided by exp(−barrier/kT), so it includes the zero-point energy, which the barrier leaves out. Every method's rate has r²SCAN's prefactor, in which any other mode within 15 cm⁻¹ of zero counts as 15. The modes are the whole cell's, at the lower cutoff. Structures and charges are r²SCAN's. In, Ga and Zn count as bonded to O within 2.65, 2.35 and 2.5 Å, and to H within 2.45, 2.2 and 2.25. A bond to O is broken or made if it passes that by 0.15 Å on both sides. Coordinates are in Å from the O, the vacant site, the H or the middle of two H.", "film's_making": "The film is modelled by 8 cubic, periodic and stoichiometric cells of 168 atoms, with no surface and no hydrogen of their own. A learned potential cooled each from a melt, at 10 K/ps from 1,900 to 700 K, at no pressure. r²SCAN relaxed the cells to zero pressure, though a cube keeps a shear stress of about 1 GPa, and aged them: it put a vacancy (neutral, and +2) or a proton at each O, or a hydride beside each metal atom, relaxed, undid that and relaxed again, and kept any form that was over 0.04 eV lower with no O–O or metal–metal bond. A wider search can still find lower ones. A sputtered or ALD film isn't made so, and its structure may differ.", "known_errors": "At 34 sites r²SCAN's search was repeated with twice the effort and another seed. Of their 50 lowest barriers, 37 stayed within 0.05 eV. The rest moved by a median of 24%, and three several-fold, mostly as the defect began in another form. At the full cutoff and with opposite finite differences, 12 hops' r²SCAN prefactors moved by 0.08 of a decade (root mean square; 20%), but the harmonic approximation itself wasn't tested. Converged again in cells eight times as large, in r²SCAN at the lower cutoff, 61 barriers moved by 0.10 eV (root mean square; 12% of their mean), and most where the defect rearranges the film widely. Nine more had saddles whose filled level lay over r²SCAN's conduction edge or within 0.3 eV of it, and at least four of those ionised. Even with their electrons kept at the defect, the nine fell by 25% on average (17% in HSE06 at those structures), and two by over 75%. At the same structures, 31 r²SCAN barriers differed in VASP by 0.05 eV (root mean square; 6%). Against the RPA at the same structures, 36 barriers of defects with H were on average 12% lower in r²SCAN, and 7 to 8% in HSE06 and DD-PBE0, while HISS's scattered by 12%. For 24 of bare vacancies, the root mean square difference was 5% in HSE06 and DD-PBE0, 10% in r²SCAN and 14% in HISS.", "lab_check": "We found no measured barrier or rate that is known to be this defect's, so these values are unchecked. Models of films' anneals and transistors' drift that were built on like calculations have missed their tests against measurements.", "cell": {"atoms": "In42 Ga14 Zn14 O98", "side_Å": 13.04, "film's_density_g/cm³": 6.27}, "site": "cell 6, site 152 (In2Zn2), an O that was chosen at random, apart from its cell's others", "charges": [{"charge": "+1", "start": {"vacant_O_site_in_the_perfect_film": {"its_metals_(and_how_many_O_each_has)": "Zn at 1.94 Å (4 O), Zn at 1.96 Å (4 O), In at 2.09 Å (6 O), In at 2.29 Å (5 O)", "Bader_charge_e": -1.28, "electron's_potential_energy_over_the_mean_at_O_eV": 0.02}, "hydrogen_is": "H on metal", "hydrogen": [{"nearest_O_Å": 2.554, "its_metals": "Zn at 1.68 Å (3 O), Zn at 1.82 Å (3 O), In at 2.25 Å (5 O)", "Bader_charge_e": -0.46}]}, "search": "36 relaxations at neighbouring places, 21 NEBs and 24 saddles", "ionising": "It can give electrons to the conduction band, as it becomes a hydroxyl. In r²SCAN the lowest such way found has its top 1.46 eV over the start. That is only an upper bound, and has no rate, since the band lies well over its true edge at this k-point.", "hops": [{"hop": "H moves among the metals", "saddles_on_the_way": 1, "H_moves_Å": [3.49], "film's_change": {"furthest_move": "O by 0.99 Å", "move_over_0.5_Å": "1 O", "bonds_made": "1 Zn–O"}, "saddle": {"its_unstable_mode_moves_most": "H", "hydrogen": [{"nearest_O_Å": 2.274, "its_metals": "Zn at 1.76 Å (3 O), In at 1.89 Å (4 O)", "Bader_charge_e": -0.4}], "atoms_within_3.5_Å_of_the_moving_H_xyz": "H 0.00 0.00 0.00; Zn -0.23 -0.67 1.62; In -1.63 0.60 -0.74; Zn 0.95 -1.59 -1.30; O 0.86 -2.02 0.60; O 1.81 0.07 -1.45; O -1.91 0.36 1.44; O -0.61 2.36 -0.88; In 1.09 2.80 0.18; O -2.08 -0.42 -2.47; Zn -1.29 2.22 2.30", "imaginary_wavenumber_cm⁻¹": 269}, "end": {"hydrogen_is": "H on metal", "hydrogen": [{"nearest_O_Å": 2.417, "its_metals": "Zn at 1.71 Å (3 O), In at 1.84 Å (4 O)", "Bader_charge_e": -0.43}]}, "end_over_the_start_eV": {"r²SCAN": 0.65, "HSE06": 0.72, "DD-PBE0": 0.73, "HISS": 0.86, "HSE06, relaxed": 0.71}, "barrier_eV": {"r²SCAN": 1.26, "HSE06": 1.3, "DD-PBE0": 1.31, "HISS": 1.43, "HSE06, relaxed": 1.29}, "barrier's_range_across_methods": {"eV": 0.17, "percent_of_their_mean": 13}, "zero-point_change_eV": -0.03, "rates": {"100 °C": {"prefactor_THz": 21.0, "log10_of_the_rate_per_second": {"r²SCAN": -3.7, "HSE06": -4.2, "DD-PBE0": -4.4, "HISS": -6.0, "HSE06, relaxed": -4.1}, "range_in_decades": 2.3, "H's_rate_over_D's": 1.2}, "250 °C": {"prefactor_THz": 20.0, "log10_of_the_rate_per_second": {"r²SCAN": 1.2, "HSE06": 0.8, "DD-PBE0": 0.7, "HISS": -0.5, "HSE06, relaxed": 0.8}, "range_in_decades": 1.7, "H's_rate_over_D's": 1.2}, "400 °C": {"prefactor_THz": 20.0, "log10_of_the_rate_per_second": {"r²SCAN": 3.9, "HSE06": 3.6, "DD-PBE0": 3.5, "HISS": 2.6, "HSE06, relaxed": 3.6}, "range_in_decades": 1.3, "H's_rate_over_D's": 1.2}}}, {"hop": "from H on metal to a hydroxyl", "saddles_on_the_way": 1, "H_moves_Å": [2.74], "film's_change": {"furthest_move": "Zn by 0.71 Å", "move_over_0.5_Å": "1 Zn and 1 O", "bonds_made": "1 In–O and 1 Zn–O"}, "saddle": {"its_unstable_mode_moves_most": "H", "hydrogen": [{"nearest_O_Å": 1.486, "its_metals": "Zn at 1.89 Å (3 O), In at 2.13 Å (5 O)", "Bader_charge_e": -0.07}], "atoms_within_3.5_Å_of_the_moving_H_xyz": "H 0.00 0.00 0.00; O 0.65 -0.38 -1.28; Zn -0.92 -0.84 1.43; In 0.07 2.12 0.12; O -0.07 -2.40 0.41; O -1.37 1.67 -1.51; O 2.19 1.41 0.49; Zn 0.47 -2.36 -1.52; In -2.67 0.13 -1.08; In 2.74 -0.55 -0.85; O -2.78 -0.57 0.86; In 0.49 1.01 -2.97; O 1.16 2.70 -1.81", "imaginary_wavenumber_cm⁻¹": 1347}, "end": {"hydrogen_is": "a hydroxyl", "hydrogen": [{"nearest_O_Å": 0.971, "next_O_Å": 2.1, "between_those_O_Å": 2.67, "nearest_O's_metals": "Zn at 2.08 Å (4 O), In at 2.19 Å (5 O), In at 2.31 Å (6 O)", "Bader_charge_e": 0.56}], "trapped_electrons": {"of_the_highest_filled_level": "Zn with 3 O has 15% (and gains 0.39 e), In with 5 O has 11% (and gains 0.44 e), Zn with 3 O has 11% (and gains 0.29 e)", "closest_of_those_metals": "Zn–Zn at 2.77 Å, against 3.21 in the perfect film"}}, "end_over_the_start_eV": {"r²SCAN": 0.1, "HSE06": 0.12, "DD-PBE0": 0.15, "HISS": 0.46}, "barrier_eV": {"r²SCAN": 1.42, "HSE06": 1.58, "DD-PBE0": 1.62, "HISS": 1.97}, "barrier's_range_across_methods": {"eV": 0.56, "percent_of_their_mean": 34}, "zero-point_change_eV": -0.12, "rates": {"100 °C": {"prefactor_THz": 62000.0, "log10_of_the_rate_per_second": {"r²SCAN": -2.3, "HSE06": -4.6, "DD-PBE0": -5.1, "HISS": -9.9}, "range_in_decades": 7.5, "H's_rate_over_D's": 4.7}, "250 °C": {"prefactor_THz": 14000.0, "log10_of_the_rate_per_second": {"r²SCAN": 2.5, "HSE06": 0.9, "DD-PBE0": 0.6, "HISS": -2.9}, "range_in_decades": 5.4, "H's_rate_over_D's": 2.3}, "400 °C": {"prefactor_THz": 8600.0, "log10_of_the_rate_per_second": {"r²SCAN": 5.3, "HSE06": 4.1, "DD-PBE0": 3.8, "HISS": 1.1}, "range_in_decades": 4.2, "H's_rate_over_D's": 1.9}}, "notes": ["At the saddle, relaxing in HSE06 led to another structure, with a move of 0.6 Å, so that has no value.", "At the end, relaxing in HSE06 led to another structure, with a move of 0.8 Å, so that has no value.", "Its prefactor is unusually large, as the modes are much softer at the saddle. The harmonic rate may be too high."]}, {"hop": "from H on metal to a hydroxyl", "saddles_on_the_way": 1, "H_moves_Å": [1.97], "film's_change": {"furthest_move": "O by 0.74 Å", "move_over_0.5_Å": "2 O and 1 In", "bonds_broken": "1 In–O", "bonds_made": "1 In–O"}, "saddle": {"its_unstable_mode_moves_most": "H", "hydrogen": [{"nearest_O_Å": 1.401, "next_O_Å": 2.59, "between_those_O_Å": 2.99, "nearest_O's_metals": "Ga at 1.87 Å (4 O), In at 2.15 Å (5 O), In at 2.38 Å (6 O)", "its_metals": "Zn at 1.85 Å (3 O), Zn at 2.10 Å (3 O)", "Bader_charge_e": 0.05}], "atoms_within_3.5_Å_of_the_moving_H_xyz": "H 0.00 0.00 0.00; O 0.54 0.19 1.28; Zn -0.78 -1.32 -1.05; Zn -1.66 1.21 -0.44; O -1.08 -2.25 0.68; O -0.09 2.55 -0.54; Ga 1.72 -1.11 1.93; In -1.33 -0.78 2.38; O -2.53 0.55 1.17; In 0.84 2.31 1.44; In 0.37 1.63 -2.53; O 2.32 0.89 -2.11; O 1.99 -2.53 0.75; O -2.55 -1.44 -1.86", "imaginary_wavenumber_cm⁻¹": 1331}, "end": {"hydrogen_is": "a hydroxyl", "hydrogen": [{"nearest_O_Å": 0.981, "next_O_Å": 2.68, "between_those_O_Å": 3.03, "nearest_O's_metals": "Ga at 1.91 Å (4 O), In at 2.22 Å (5 O), In at 2.52 Å (6 O)", "Bader_charge_e": 0.56}], "trapped_electrons": {"of_the_highest_filled_level": "Zn with 3 O has 15% (and gains 0.44 e), Zn with 3 O has 11% (and gains 0.34 e), In with 5 O has 10% (and gains 0.36 e)", "closest_of_those_metals": "Zn–Zn at 2.78 Å, against 3.21 in the perfect film"}}, "end_over_the_start_eV": {"r²SCAN": 0.74, "HSE06": 0.67, "DD-PBE0": 0.69, "HISS": 0.85, "HSE06, relaxed": 0.67}, "barrier_eV": {"r²SCAN": 1.45, "HSE06": 1.54, "DD-PBE0": 1.57, "HISS": 1.81, "HSE06, relaxed": 1.55}, "barrier's_range_across_methods": {"eV": 0.36, "percent_of_their_mean": 23}, "zero-point_change_eV": -0.09, "rates": {"100 °C": {"prefactor_THz": 2100.0, "log10_of_the_rate_per_second": {"r²SCAN": -4.2, "HSE06": -5.5, "DD-PBE0": -5.8, "HISS": -9.1, "HSE06, relaxed": -5.6}, "range_in_decades": 4.9, "H's_rate_over_D's": 4.4}, "250 °C": {"prefactor_THz": 580.0, "log10_of_the_rate_per_second": {"r²SCAN": 0.8, "HSE06": -0.1, "DD-PBE0": -0.3, "HISS": -2.7, "HSE06, relaxed": -0.1}, "range_in_decades": 3.5, "H's_rate_over_D's": 2.3}, "400 °C": {"prefactor_THz": 370.0, "log10_of_the_rate_per_second": {"r²SCAN": 3.7, "HSE06": 3.0, "DD-PBE0": 2.8, "HISS": 1.0, "HSE06, relaxed": 3.0}, "range_in_decades": 2.7, "H's_rate_over_D's": 1.8}}}]}], "note_on_the_runs": "A run of rough relaxations has up to four, with the time of all and the steps of the longest.", "run_times": ["rough r²SCAN relaxations of a search, in our DFT code, 9 runs (168 atoms): 318 to 642 s each on 8 vCPUs (AMD EPYC).", "rough r²SCAN bands, with their saddles and descents, in our DFT code, 21 runs (168 atoms): 176 to 1,693 s each on 8 vCPUs (AMD EPYC, Intel Xeon).", "r²SCAN saddle search and single point, in our DFT code, 4 runs (168 atoms): 349 to 576 s each on 8 vCPUs (AMD EPYC).", "single points in HSE06, DD-PBE0, HISS, with the search for lower states, in our DFT code, 6 runs (168 atoms): 37 to 112 s each on one H200.", "HSE06 saddle search and single point, in our DFT code, 3 runs (168 atoms): 37 to 56 s each on one H200.", "r²SCAN relaxation and single point, in our DFT code, 3 runs (168 atoms): 262 to 298 s each on 8 vCPUs (AMD EPYC).", "HSE06 relaxation and single point, in our DFT code, 3 runs (168 atoms): 22 to 30 s each on one H200.", "the whole cell's rough r²SCAN force constants, by finite differences, in our DFT code, 4 runs (168 atoms): 158 to 245 s each on one H200."]}